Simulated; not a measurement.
{"formula": "Ce4FeOS6", "space_group": "P6_3mc", "property": "a calculation that gave no result", "of": {"calculation": "relaxation and ground state"}, "method": {"name": "r²SCAN", "program": "dft"}, "structure": {"cell": {"a": 9.247, "c": 6.743}, "sites": [["Ce", "2b", "1/3", "2/3", 0], ["Ce", "6c", 0.195, 0.805, 0.4615], ["Fe", "2a", 0, 0, 0.2973], ["O", "2b", "1/3", "2/3", 0.3441], ["S", "6c", 0.1215, 0.8785, 0.0672], ["S", "6c", 0.4702, 0.5298, 0.7418]], "relaxed_in": null, "starting_structure": "a guess, made by putting other elements into another crystal's structure, and relaxing or resizing it with learned potentials"}, "notes_on_the_results": {"notes": ["It was stopped before it finished."]}, "run_times": {"relaxation_and_ground_state": ["The learned potential PET-OMat, first guess at the structure, which DFT may not use (24 atoms): 11 s on 4 vCPUs (AMD EPYC).", "r²SCAN single point (24 atoms, 36 k-points, spin-polarised): 34 min on 4 vCPUs (Intel Xeon).", "r²SCAN single point, 70 runs (spin-polarised): from 3.0 min to 97 min (both of those: 24 atoms, 150 k-points, light settings) on 16 vCPUs, summing to 43 h.", "r²SCAN single point, 3 runs (24 atoms, 150 k-points, spin-polarised, light settings): 24 to 43 min each on 32 vCPUs (Intel Xeon), summing to 91 min.", "r²SCAN relaxation, 7 runs (24 atoms, spin-polarised): from 5.0 min (96 k-points, 2 steps) to 2.5 h (80 k-points, 21 steps) on 16 vCPUs, summing to 3.6 h.", "r²SCAN relaxation (24 atoms, 192 k-points, spin-polarised, 13 steps): 96 min on 32 vCPUs (Intel Xeon).", "r²SCAN single point, 13 runs (24 atoms, 150 k-points, light settings): from 34 s to 15 min (spin-polarised) on 16 vCPUs, summing to 85 min.", "r²SCAN single point, with its SCF unconverged, 4 runs (24 atoms, 150 k-points, spin-polarised, light settings): 16 to 28 min each on 16 vCPUs (Intel Xeon), summing to 82 min.", "r²SCAN relaxation, with its SCF unconverged, 2 runs (24 atoms, spin-polarised): 9.5 min (80 k-points) and 17 min (192 k-points) on 16 vCPUs (Intel Xeon).", "Together these used 904 vCPU-hours."]}}